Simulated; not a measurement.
{"formula": "Ba2Cu2PaS5", "space_group": "C2/m", "property": "orbital make-up of the electronic states", "method": {"name": "r²SCAN, with Löwdin's projections of the states", "program": "our DFT code", "known_error": "In our tests on 61 crystals, our DFT code and VASP agreed within 0.05 eV on a centre and 1 point on a share nine times in ten, but another choice of orbitals often changes a share by 10 to 60% of itself, and typically moves a centre by 0.1 eV, or by 0.3 for an early metal's d and 0.7 for a metal's p."}, "notes": ["Our DFT code projects the states on free atoms' orbitals, made orthogonal by Löwdin's method, and our own script averages over energy, so counts and shares are approximate.", "A shell's centre is the mean energy of the middle 80% of its filled states, over all its element's atoms, and its marks are the means around their 10% and 90% points. Its count includes its share of the bonds, so a formally empty shell has one too.", "Energies are from the valence-band top, and states are counted down to −12 eV, or −17 for Ba 5p, Pa 6d and S 3p. A shell may have gaps between its marks, so its centre is a mean and needn't be a level. Weight in a distant band can pull a mark far out, and the centre too.", "In reality the 5f states of Pa are much changed by spin–orbit coupling and by correlation, which are left out, so their figures are only a rough guide.", "The shares of the highest filled and the lowest empty state are means over any states that are degenerate with them. Those within 0.3 eV can differ, since a flatter band nearby can outweigh that state.", "The rest of the states lies in shells that aren't named, such as most elements' outer s, or in no orbital, as between the atoms. Most metals' empty p shells aren't projected on, so their neighbours' counts and shares take in part of that weight.", "The empty d shell of Ba is projected on for the shares, and not for the counts.", "The d shells of Ba and Pa are wide enough to take in part of the neighbours' states, so their weight in the filled states can be too high.", "These states are calculated without spin–orbit coupling, which would split Ba 5p.", "The remaining notes are on the crystal's structure and ground state.", "Few compounds of Pa have been made, so a missing competing phase is likelier than usual.", "A partly filled 5f shell has several states in r²SCAN, and a calculation can end in one that is up to 0.1 eV per atom above the lowest, with another gap and another ranking of the magnetic orders.", "r²SCAN puts the filled 5f levels of protactinium too high and the empty ones too low, so the real gap may be much wider than r²SCAN's.", "r²SCAN can choose the wrong magnetic order, or give one to a crystal that really has none."], "caution": "The crystal's structure or ground state is in some doubt; see the notes after the results.", "values": {"filled_shells": {"Ba 5p": {"electrons_per_atom": 6.0, "centre_eV": -14.13, "lower_mark_eV": -15.0, "upper_mark_eV": -13.1}, "Cu 3d": {"electrons_per_atom": 9.7, "centre_eV": -3.27, "lower_mark_eV": -5.0, "upper_mark_eV": -2.0}, "Pa 6d": {"electrons_per_atom": 2.8, "centre_eV": null, "lower_mark_eV": null, "upper_mark_eV": -1.8}, "Pa 5f": {"electrons_per_atom": 1.8, "centre_eV": -2.08, "lower_mark_eV": -4.7, "upper_mark_eV": -0.5}, "S 3p": {"electrons_per_atom": 4.9, "centre_eV": -4.31, "lower_mark_eV": -5.9, "upper_mark_eV": -2.2}}, "shares_within_0.3_eV_of_the_valence_band_top_percent": {"Pa 6d": 41, "Pa 5f": 25, "Ba 5d": 15, "S 3p": 9, "Cu 3d": 4, "the rest": 6}, "shares_within_0.3_eV_of_the_conduction_band_bottom_percent": {"Pa 5f": 85, "Ba 5d": 5, "S 3p": 4, "Pa 6d": 2, "Cu 3d": 2, "the rest": 3}, "shares_of_the_highest_filled_state_percent": {"Pa 6d": 60, "S 3p": 13, "Ba 5d": 12, "Cu 3d": 5, "the rest": 9}, "shares_of_the_lowest_empty_state_percent": {"Pa 5f": 74, "Ba 5d": 13, "Cu 3d": 4, "S 3p": 3, "the rest": 8}}, "structure": {"cell": {"a": 13.727, "b": 4.036, "c": 9.375, "beta": 115.87}, "sites": [["Ba", "4i", 0.1762, 0, 0.7006], ["Cu", "4i", 0.4478, 0, 0.7022], ["Pa", "2a", 0, 0, 0], ["S", "2d", 0, 0.5, 0.5], ["S", "4i", 0.1439, 0, 0.3076], ["S", "4i", 0.388, 0, 0.0682]], "relaxed_in": "r²SCAN", "starting_structure": "a guess, made by putting other elements into another crystal's structure, and relaxing or resizing it with learned potentials"}, "ground_state": {"method": "r²SCAN", "program": "our DFT code", "energy_above_hull_meV_per_atom": 0, "magnetic_order": "antiferromagnetic"}, "notes_on_the_results": {"notes": ["Part of Pa 6d lies far down, among the s bands, which pull its lower mark down to −14.3 eV, and can pull its centre too, which comes out at −5.89 eV, so neither is given as a value.", "The highest energy at which Ba 5p holds most of the states is −13.70 eV, with no empty range between that and the next filled states.", "The remaining notes are on the crystal's structure and ground state.", "The ground state's moments on protactinium are the spins alone, without the orbital moments that spin–orbit coupling brings. The real moments on protactinium, and their order, may be quite different, or they may vanish."]}, "run_times": {"this_property": ["Our DFT code, r²SCAN single point with density of states, 2 runs (20 atoms, 243 k-points, 980-point k-mesh for the density of states, spin-polarised): 4.1 to 6.9 min each on 16 vCPUs (Intel Xeon).", "Of these, the runs added for the analysis of the shells (methods run: r²SCAN) used 1.8 vCPU-hours.", "Of these, the runs added for the analysis of the band edges (methods run: r²SCAN) used 66 vCPU-minutes.", "A calculation may also rest on runs that weren't added for it."]}}